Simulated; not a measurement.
{"material": "P2₁2₁2₁ BaSiO₃(001) on P6₃/mmc BN(0001)", "family": "junctions of semiconductors and insulators", "design": {"substrate": "BN", "film": "BaSiO3", "fit": 1}, "method": "One abrupt interface between two stoichiometric slabs in vacuum, at 0 K, with the film strained to the substrate. Indices are on the axes of each space group's standard setting. Each crystal was relaxed beforehand in r²SCAN+rVV10 in VASP. The learned potential PET-MAD ranked its faces and endings, and with D3 chose the arrangement, and but for magnetic metals and some other magnets set the film's thinning and inner displacements and each slab's far face, which DFT holds as they are. r²SCAN+rVV10 in our DFT code (PAW, 480 eV, dipole correction) relaxed up to 6 Å on each side of the interface, and the same atoms of each slab alone, for up to three pairs of endings. The values are those of the pair with the highest work of separation less the cost of its two cuts, which is the potential's less what the bare slabs gain in DFT. Band edges are those of the unstrained bulk crystals in HSE06, plus any spin–orbit shift from r²SCAN in VASP, lined up by the atoms' potentials in each slab's middle, and followed to the interface along any field there.", "check_against_measurements": {"summary": "The valence offsets were compared with published measurements on 103 pairs, whatever face was measured, and the conduction offsets on 40, many of them derived from measured gaps. They were 0.91 and 0.93 eV off (root mean square). Half of the valence offsets were within 0.38 eV, but 19 missed by over 1 eV, and the worst by 3.9 eV. Sorted afterwards, those with a face that is said to be made neutral by a partly filled plane, or with a warning of a field, did no better than predicting no change, and those with a gap of over 6 eV were about 1.2 eV off. The work and the dipole are unchecked. About a fifth of the library was added after this comparison: most of its magnets, ordered alloys and semimetals, every crystal of over 24 atoms, and those with Pr, Nd or a noble gas.", "properties": {"valence offset": {"bar": "missed, with a mean error in a change of 0.92 eV, against a bar of 0.35 and 1.76 for predicting no change", "least_change_taken_as_resolved": "0.95 eV"}, "conduction offset": {"bar": "missed, with a mean error in a change of 0.70 eV, against a bar of 0.35 and 1.42 for predicting no change", "least_change_taken_as_resolved": "0.95 eV"}}}, "warnings": ["Nothing tests how far the two crystals would react in time, or whether this interface could be grown. Other faces, endings or oxygen contents can give very different values."], "substrate": {"formula": "BN", "space_group": "P6_3/mmc", "lattice_lengths_A": [2.502, 2.502, 6.471], "face": "(0001)", "cells_in_the_ending": 1, "outer_planes_before_relaxing": "BN, BN at 3.2 Å", "on_the_relaxed_bare_face": "each element's outermost atom lies at a depth of 0.0 Å for B and 0.0 Å for N", "hse06_gap_eV": 5.52, "r2scan_rvv10_gap_without_spin_orbit_coupling_eV": 4.72, "spin_orbit_coupling_included": false, "bare_ionisation_energy_eV": 6.58, "bare_electron_affinity_eV": 1.07}, "film": {"formula": "BaSiO3", "space_group": "P2_12_12_1", "lattice_lengths_A": [4.569, 5.577, 12.419], "face": "(001)", "cells_in_the_ending": 1, "outer_planes_before_relaxing": "O, Ba at 0.3 Å, SiO at 1.0 Å, O at 1.5 Å", "on_the_relaxed_bare_face": "each element's outermost atom lies at a depth of 0.0 Å for O, 0.3 Å for Ba and 1.0 Å for Si", "note": "The lattice lengths are the unstrained crystal's, and the bare levels the strained film's.", "hse06_gap_eV": 6.46, "r2scan_rvv10_gap_without_spin_orbit_coupling_eV": 5.34, "spin_orbit_coupling_included": true, "bare_ionisation_energy_eV": 6.52, "bare_electron_affinity_eV": 0.06}, "fit": "3 cells of BaSiO₃(001) on 15 of BN(0001), with [110] along [1-210], in 81.3 Å² and 270 atoms; the film is strained by +4.8% and +1.5% in the plane and −2.1% along its normal", "values": {"valence_offset_eV": 0.07, "conduction_offset_eV": 1.01, "work_of_separation_J_per_m2": 0.36, "shortest_distance_across_A": 2.78, "interface_dipole_eV": 0.01, "alignment": "between types I and II, as the two valence edges are nearly level"}, "standard_errors": {}, "definitions": {"valence_offset_eV": "The film's valence edge less the substrate's.", "conduction_offset_eV": "The film's conduction edge less the substrate's.", "work_of_separation_J_per_m2": "The energy to part the interface into two relaxed slabs, with the film still strained.", "shortest_distance_across_A": "The shortest distance between an atom of the substrate and one of the film.", "interface_dipole_eV": "How far joining raises the film's levels against the substrate's, from where a common vacuum level puts them."}, "search": ["the learned potential PET-MAD, with D3's dispersion, relaxed 32 placings, and has a work of separation of 0.36 J/m² for this one", "BN ends, before relaxing and in one cell of its face, in BN, BN at 3.2 Å", "BaSiO₃ ends, before relaxing and in one cell of its face, in O, Ba at 0.3 Å, SiO at 1.0 Å, O at 1.5 Å", "BaSiO₃ is chiral, and the search may have laid it in either hand"], "other_endings": [], "bonding": "shortest distance across 2.78 Å (O–B, the film's atom first); contacts within 1.17 times their covalent radii and 0.7 Å of both atoms' shortest: Ba–B 4.9 per nm² at 3.23–3.47 Å, Ba–N 2.5 per nm² at 3.30–3.34 Å", "structure": {"cell_A": [[-3.753, -6.501, 0.0], [8.758, -6.501, 0.0], [0.0, 0.0, 50.4]], "symbols": "B N B N B N B N B N B N B N B N B N B N B N B N B N B N B N B N B N B N B N B N B N B N B N B N B N B N B N B N B N B N B N B N B N B N B N B N B N B N B N B N B N B N B N B N B N B N B N B N B N B N B N B N B N B N B N B N B N B N B N B N B N B N B N B N B N B N B N B N B N B N B N B N B N B N B N B N B N B N B N B N B N B N B N B N B N B N B N B N B N B N O Ba O Si O O Si O Ba O O Ba O Si O O Si O Ba O O Ba O Si O O Si O Ba O O Ba O Si O O Si O Ba O O Ba O Si O O Si O Ba O O Ba O Si O O Si O Ba O O Ba O Si O O Si O Ba O O Ba O Si O O Si O Ba O O Ba O Si O O Si O Ba O", "substrate_atoms": 180, "positions_from_the_learned_potential_A": [[0.02, -7.22, 7.47], [1.27, -7.95, 7.47], [1.24, -7.96, 10.8], [-0.01, -7.23, 10.8], [-0.0, -7.22, 14.17], [1.25, -7.95, 14.17], [1.25, -7.95, 17.4], [-0.0, -7.22, 17.4], [0.0, -7.23, 20.76], [1.25, -7.95, 20.76], [1.23, -7.98, 24.13], [-0.02, -7.25, 24.14], [-1.23, -5.06, 7.47], [0.02, -5.78, 7.47], [-0.01, -5.79, 10.8], [-1.26, -5.07, 10.8], [-1.25, -5.06, 14.17], [-0.0, -5.78, 14.17], [-0.0, -5.78, 17.4], [-1.25, -5.06, 17.4], [-1.25, -5.06, 20.76], [0.0, -5.78, 20.76], [-0.03, -5.8, 24.12], [-1.28, -5.08, 24.1], [6.27, -9.39, 7.47], [-1.23, -3.61, 7.47], [-1.26, -3.62, 10.8], [6.25, -9.4, 10.8], [6.26, -9.39, 14.17], [-1.25, -3.61, 14.17], [-1.25, -3.61, 17.4], [6.26, -9.39, 17.4], [6.26, -9.4, 20.76], [-1.25, -3.62, 20.76], [-1.28, -3.64, 24.1], [6.23, -9.42, 24.1], [3.77, -9.39, 7.47], [5.02, -10.11, 7.47], [5.0, -10.12, 10.8], [3.74, -9.4, 10.8], [3.75, -9.39, 14.17], [5.0, -10.11, 14.17], [5.0, -10.11, 17.4], [3.75, -9.39, 17.4], [3.76, -9.4, 20.76], [5.01, -10.12, 20.76], [4.99, -10.14, 24.1], [3.73, -9.42, 24.13], [2.52, -7.22, 7.47], [3.77, -7.95, 7.47], [3.74, -7.96, 10.8], [2.49, -7.23, 10.8], [2.5, -7.22, 14.17], [3.75, -7.95, 14.17], [3.75, -7.95, 17.4], [2.5, -7.22, 17.4], [2.51, -7.23, 20.76], [3.76, -7.95, 20.76], [3.74, -7.97, 24.12], [2.48, -7.25, 24.14], [1.27, -5.06, 7.47], [2.52, -5.78, 7.47], [2.49, -5.79, 10.8], [1.24, -5.07, 10.8], [1.25, -5.06, 14.17], [2.5, -5.78, 14.17], [2.5, -5.78, 17.4], [1.25, -5.06, 17.4], [1.25, -5.06, 20.76], [2.5, -5.79, 20.76], [2.48, -5.81, 24.07], [1.23, -5.09, 24.1], [0.02, -2.89, 7.47], [1.27, -3.61, 7.47], [1.24, -3.62, 10.8], [-0.01, -2.9, 10.8], [-0.0, -2.89, 14.17], [1.25, -3.61, 14.17], [1.25, -3.61, 17.4], [-0.0, -2.89, 17.4], [0.0, -2.9, 20.76], [1.25, -3.62, 20.76], [1.23, -3.64, 24.08], [-0.02, -2.92, 24.11], [7.52, -7.22, 7.47], [0.02, -1.44, 7.47], [-0.01, -1.45, 10.8], [7.5, -7.23, 10.8], [7.51, -7.22, 14.17], [-0.0, -1.44, 14.17], [-0.0, -1.44, 17.4], [7.51, -7.22, 17.4], [7.51, -7.23, 20.76], [0.0, -1.45, 20.76], [-0.03, -1.47, 24.07], [7.48, -7.25, 24.08], [5.02, -7.22, 7.47], [6.27, -7.95, 7.47], [6.25, -7.96, 10.8], [4.99, -7.23, 10.8], [5.0, -7.22, 14.17], [6.26, -7.95, 14.17], [6.26, -7.95, 17.4], [5.0, -7.22, 17.4], [5.01, -7.23, 20.76], [6.26, -7.95, 20.76], [6.23, -7.97, 24.08], [4.98, -7.25, 24.03], [3.77, -5.06, 7.47], [5.02, -5.78, 7.47], [5.0, -5.79, 10.8], [3.74, -5.07, 10.8], [3.75, -5.06, 14.17], [5.0, -5.78, 14.17], [5.0, -5.78, 17.4], [3.75, -5.06, 17.4], [3.76, -5.06, 20.76], [5.01, -5.79, 20.76], [4.98, -5.81, 24.09], [3.73, -5.09, 24.09], [2.52, -2.89, 7.47], [3.77, -3.61, 7.47], [3.74, -3.62, 10.8], [2.49, -2.9, 10.8], [2.5, -2.89, 14.17], [3.75, -3.61, 14.17], [3.75, -3.61, 17.4], [2.5, -2.89, 17.4], [2.5, -2.9, 20.76], [3.75, -3.62, 20.76], [3.73, -3.64, 24.11], [2.48, -2.91, 24.04], [-2.49, -7.22, 7.47], [-1.23, -7.95, 7.47], [-1.26, -7.96, 10.8], [-2.51, -7.23, 10.8], [-2.5, -7.22, 14.17], [-1.25, -7.95, 14.17], [-1.25, -7.95, 17.4], [-2.5, -7.22, 17.4], [-2.5, -7.23, 20.76], [-1.25, -7.95, 20.76], [-1.27, -7.98, 24.1], [-2.53, -7.25, 24.13], [5.02, -11.56, 7.47], [-2.49, -5.78, 7.47], [-2.51, -5.79, 10.8], [4.99, -11.57, 10.8], [5.0, -11.56, 14.17], [-2.5, -5.78, 14.17], [-2.5, -5.78, 17.4], [5.0, -11.56, 17.4], [5.01, -11.57, 20.76], [-2.5, -5.79, 20.76], [-2.52, -5.8, 24.16], [4.98, -11.58, 24.12], [6.27, -5.06, 7.47], [7.52, -5.78, 7.47], [7.5, -5.79, 10.8], [6.25, -5.07, 10.8], [6.26, -5.06, 14.17], [7.51, -5.78, 14.17], [7.51, -5.78, 17.4], [6.26, -5.06, 17.4], [6.26, -5.06, 20.76], [7.51, -5.79, 20.76], [7.48, -5.81, 24.1], [6.23, -5.08, 24.13], [1.27, -9.39, 7.47], [2.52, -10.11, 7.47], [2.49, -10.12, 10.8], [1.24, -9.4, 10.8], [1.25, -9.39, 14.17], [2.5, -10.11, 14.17], [2.5, -10.11, 17.4], [1.25, -9.39, 17.4], [1.25, -9.4, 20.76], [2.5, -10.12, 20.76], [2.47, -10.14, 24.11], [1.23, -9.42, 24.11], [0.1, -7.09, 42.93], [2.31, -8.57, 42.66], [2.92, -5.9, 42.29], [-1.16, -7.23, 41.96], [3.73, -3.51, 41.59], [-0.64, -7.76, 40.45], [0.14, -9.2, 40.15], [1.71, -8.87, 39.92], [2.23, -6.1, 39.32], [3.07, -3.42, 38.97], [1.17, -6.65, 37.0], [4.18, -3.11, 36.67], [-1.78, -7.95, 36.15], [2.29, -6.6, 35.85], [2.74, -8.16, 35.5], [1.63, -6.1, 34.41], [2.59, -8.97, 34.05], [1.03, -9.24, 33.75], [-1.14, -7.7, 33.22], [3.47, -8.29, 32.9], [-0.08, -7.16, 30.93], [2.31, -8.54, 30.59], [2.88, -5.86, 30.0], [-1.17, -7.2, 29.75], [3.86, -3.45, 29.46], [-0.51, -7.7, 28.32], [0.15, -9.21, 27.94], [1.7, -8.91, 27.62], [2.22, -6.09, 27.27], [2.89, -3.45, 26.97], [-1.57, -2.75, 42.93], [0.64, -4.23, 42.66], [1.25, -1.56, 42.29], [5.93, -9.4, 41.96], [-1.69, -5.68, 41.59], [6.45, -9.93, 40.45], [-1.53, -4.86, 40.15], [0.04, -4.53, 39.92], [0.57, -1.76, 39.32], [-2.35, -5.59, 38.97], [-0.5, -2.32, 37.0], [-1.24, -5.28, 36.67], [5.31, -10.12, 36.15], [0.62, -2.26, 35.85], [1.07, -3.83, 35.5], [-0.04, -1.76, 34.41], [0.92, -4.63, 34.05], [-0.64, -4.91, 33.75], [5.95, -9.87, 33.22], [1.8, -3.95, 32.9], [7.01, -9.35, 30.92], [0.63, -4.21, 30.59], [1.21, -1.53, 29.99], [5.91, -9.38, 29.75], [-1.58, -5.62, 29.43], [6.56, -9.87, 28.3], [-1.53, -4.87, 27.92], [0.02, -4.57, 27.6], [0.56, -1.76, 27.27], [-2.53, -5.62, 26.93], [5.52, -4.92, 42.93], [7.73, -6.4, 42.66], [4.58, -10.23, 42.29], [4.26, -5.07, 41.96], [5.4, -7.84, 41.59], [4.78, -5.59, 40.45], [5.56, -7.03, 40.15], [7.13, -6.7, 39.92], [3.9, -10.43, 39.32], [4.74, -7.76, 38.97], [2.84, -10.98, 37.0], [5.85, -7.45, 36.67], [3.64, -5.78, 36.15], [3.96, -10.93, 35.85], [4.41, -12.5, 35.5], [3.3, -10.43, 34.41], [8.01, -6.8, 34.05], [6.45, -7.07, 33.75], [4.28, -5.53, 33.22], [5.14, -12.62, 32.9], [5.35, -5.01, 30.93], [7.72, -6.37, 30.59], [4.54, -10.2, 29.99], [4.25, -5.03, 29.76], [5.52, -7.79, 29.45], [4.91, -5.54, 28.32], [5.56, -7.04, 27.94], [7.11, -6.74, 27.61], [3.89, -10.43, 27.25], [4.54, -7.78, 26.96]], "relaxed_positions_A": [[0.02, -7.22, 7.47], [1.27, -7.95, 7.47], [1.24, -7.96, 10.8], [-0.01, -7.23, 10.8], [0.0, -7.22, 14.17], [1.25, -7.95, 14.17], [1.25, -7.95, 17.4], [0.0, -7.22, 17.4], [0.0, -7.24, 20.75], [1.26, -7.96, 20.75], [1.23, -7.97, 24.11], [-0.02, -7.24, 24.12], [-1.23, -5.06, 7.47], [0.02, -5.78, 7.47], [-0.01, -5.79, 10.8], [-1.26, -5.07, 10.8], [-1.25, -5.06, 14.17], [0.0, -5.78, 14.17], [0.0, -5.78, 17.4], [-1.25, -5.06, 17.4], [-1.25, -5.07, 20.75], [0.01, -5.79, 20.75], [-0.03, -5.8, 24.1], [-1.27, -5.07, 24.08], [6.27, -9.39, 7.47], [-1.23, -3.61, 7.47], [-1.26, -3.62, 10.8], [6.25, -9.4, 10.8], [6.26, -9.39, 14.17], [-1.25, -3.61, 14.17], [-1.25, -3.61, 17.4], [6.26, -9.39, 17.4], [6.26, -9.4, 20.75], [-1.25, -3.63, 20.75], [-1.27, -3.64, 24.09], [6.23, -9.41, 24.08], [3.77, -9.39, 7.47], [5.02, -10.11, 7.47], [5.0, -10.12, 10.8], [3.74, -9.4, 10.8], [3.75, -9.39, 14.17], [5.0, -10.11, 14.17], [5.0, -10.11, 17.4], [3.75, -9.39, 17.4], [3.76, -9.4, 20.75], [5.01, -10.12, 20.75], [4.99, -10.13, 24.07], [3.73, -9.41, 24.11], [2.52, -7.22, 7.47], [3.77, -7.95, 7.47], [3.74, -7.96, 10.8], [2.49, -7.23, 10.8], [2.5, -7.22, 14.17], [3.75, -7.95, 14.17], [3.75, -7.95, 17.4], [2.5, -7.22, 17.4], [2.51, -7.24, 20.75], [3.76, -7.96, 20.75], [3.74, -7.96, 24.1], [2.48, -7.24, 24.12], [1.27, -5.06, 7.47], [2.52, -5.78, 7.47], [2.49, -5.79, 10.8], [1.24, -5.07, 10.8], [1.25, -5.06, 14.17], [2.5, -5.78, 14.17], [2.5, -5.78, 17.4], [1.25, -5.06, 17.4], [1.26, -5.07, 20.75], [2.51, -5.79, 20.75], [2.48, -5.8, 24.05], [1.23, -5.08, 24.08], [0.02, -2.89, 7.47], [1.27, -3.61, 7.47], [1.24, -3.62, 10.8], [-0.01, -2.9, 10.8], [0.0, -2.89, 14.17], [1.25, -3.61, 14.17], [1.25, -3.61, 17.4], [0.0, -2.89, 17.4], [0.0, -2.9, 20.75], [1.25, -3.63, 20.75], [1.24, -3.63, 24.06], [-0.02, -2.91, 24.09], [7.52, -7.22, 7.47], [0.02, -1.44, 7.47], [-0.01, -1.45, 10.8], [7.5, -7.23, 10.8], [7.51, -7.22, 14.17], [0.0, -1.44, 14.17], [0.0, -1.44, 17.4], [7.51, -7.22, 17.4], [7.51, -7.24, 20.75], [0.0, -1.46, 20.75], [-0.02, -1.46, 24.05], [7.49, -7.24, 24.05], [5.02, -7.22, 7.47], [6.27, -7.95, 7.47], [6.25, -7.96, 10.8], [4.99, -7.23, 10.8], [5.0, -7.22, 14.17], [6.26, -7.95, 14.17], [6.26, -7.95, 17.4], [5.0, -7.22, 17.4], [5.01, -7.24, 20.75], [6.26, -7.96, 20.75], [6.23, -7.96, 24.06], [4.99, -7.24, 24.01], [3.77, -5.06, 7.47], [5.02, -5.78, 7.47], [5.0, -5.79, 10.8], [3.74, -5.07, 10.8], [3.75, -5.06, 14.17], [5.0, -5.78, 14.17], [5.0, -5.78, 17.4], [3.75, -5.06, 17.4], [3.76, -5.07, 20.75], [5.01, -5.79, 20.75], [4.98, -5.8, 24.07], [3.73, -5.08, 24.07], [2.52, -2.89, 7.47], [3.77, -3.61, 7.47], [3.74, -3.62, 10.8], [2.49, -2.9, 10.8], [2.5, -2.89, 14.17], [3.75, -3.61, 14.17], [3.75, -3.61, 17.4], [2.5, -2.89, 17.4], [2.5, -2.9, 20.75], [3.76, -3.62, 20.75], [3.73, -3.63, 24.09], [2.48, -2.91, 24.01], [-2.49, -7.22, 7.47], [-1.23, -7.95, 7.47], [-1.26, -7.96, 10.8], [-2.51, -7.23, 10.8], [-2.5, -7.22, 14.17], [-1.25, -7.95, 14.17], [-1.25, -7.95, 17.4], [-2.5, -7.22, 17.4], [-2.5, -7.23, 20.75], [-1.25, -7.96, 20.75], [-1.27, -7.97, 24.08], [-2.53, -7.25, 24.12], [5.02, -11.56, 7.47], [-2.49, -5.78, 7.47], [-2.51, -5.79, 10.8], [4.99, -11.57, 10.8], [5.0, -11.56, 14.17], [-2.5, -5.78, 14.17], [-2.5, -5.78, 17.4], [5.0, -11.56, 17.4], [5.01, -11.57, 20.75], [-2.5, -5.79, 20.75], [-2.52, -5.79, 24.16], [4.98, -11.58, 24.1], [6.27, -5.06, 7.47], [7.52, -5.78, 7.47], [7.5, -5.79, 10.8], [6.25, -5.07, 10.8], [6.26, -5.06, 14.17], [7.51, -5.78, 14.17], [7.51, -5.78, 17.4], [6.26, -5.06, 17.4], [6.26, -5.07, 20.75], [7.51, -5.79, 20.75], [7.49, -5.8, 24.08], [6.23, -5.08, 24.11], [1.27, -9.39, 7.47], [2.52, -10.11, 7.47], [2.49, -10.12, 10.8], [1.24, -9.4, 10.8], [1.25, -9.39, 14.17], [2.5, -10.11, 14.17], [2.5, -10.11, 17.4], [1.25, -9.39, 17.4], [1.25, -9.4, 20.75], [2.51, -10.12, 20.75], [2.47, -10.13, 24.09], [1.23, -9.41, 24.08], [0.11, -7.1, 42.9], [2.33, -8.58, 42.64], [2.93, -5.91, 42.26], [-1.14, -7.25, 41.94], [3.75, -3.53, 41.57], [-0.62, -7.78, 40.42], [0.16, -9.21, 40.13], [1.73, -8.88, 39.9], [2.25, -6.11, 39.29], [3.09, -3.44, 38.95], [1.19, -6.67, 36.98], [4.2, -3.13, 36.65], [-1.76, -7.96, 36.13], [2.31, -6.61, 35.83], [2.76, -8.18, 35.47], [1.65, -6.11, 34.38], [2.6, -8.98, 34.03], [1.05, -9.25, 33.73], [-1.12, -7.71, 33.19], [3.49, -8.3, 32.87], [-0.07, -7.16, 30.9], [2.32, -8.55, 30.57], [2.88, -5.87, 30.0], [-1.18, -7.2, 29.74], [3.85, -3.45, 29.44], [-0.53, -7.71, 28.29], [0.15, -9.21, 27.94], [1.7, -8.9, 27.62], [2.22, -6.12, 27.25], [2.9, -3.46, 26.95], [-1.55, -2.77, 42.9], [0.66, -4.25, 42.64], [1.27, -1.58, 42.26], [5.95, -9.42, 41.94], [-1.67, -5.69, 41.57], [6.47, -9.94, 40.42], [-1.51, -4.88, 40.13], [0.06, -4.55, 39.9], [0.58, -1.78, 39.29], [-2.33, -5.6, 38.95], [-0.48, -2.33, 36.98], [-1.22, -5.3, 36.65], [5.33, -10.13, 36.13], [0.64, -2.28, 35.83], [1.09, -3.84, 35.47], [-0.02, -1.78, 34.38], [0.94, -4.65, 34.03], [-0.62, -4.92, 33.73], [5.97, -9.88, 33.19], [1.82, -3.97, 32.87], [7.02, -9.34, 30.9], [0.64, -4.22, 30.58], [1.21, -1.54, 29.99], [5.91, -9.38, 29.74], [-1.59, -5.62, 29.42], [6.55, -9.88, 28.29], [-1.53, -4.87, 27.92], [0.02, -4.56, 27.6], [0.56, -1.79, 27.25], [-2.53, -5.62, 26.92], [5.54, -4.94, 42.9], [7.75, -6.42, 42.64], [4.6, -10.25, 42.26], [4.28, -5.08, 41.94], [5.42, -7.86, 41.57], [4.8, -5.61, 40.42], [5.58, -7.05, 40.13], [7.15, -6.72, 39.9], [3.92, -10.45, 39.29], [4.76, -7.77, 38.95], [2.86, -11.0, 36.98], [5.87, -7.46, 36.65], [3.66, -5.8, 36.13], [3.97, -10.95, 35.83], [4.42, -12.51, 35.47], [3.32, -10.45, 34.38], [8.03, -6.81, 34.03], [6.47, -7.09, 33.73], [4.3, -5.55, 33.19], [5.16, -12.64, 32.87], [5.36, -5.0, 30.91], [7.73, -6.39, 30.58], [4.54, -10.21, 29.99], [4.25, -5.04, 29.75], [5.51, -7.79, 29.44], [4.9, -5.54, 28.3], [5.56, -7.04, 27.93], [7.11, -6.74, 27.61], [3.88, -10.46, 27.24], [4.54, -7.78, 26.96]], "largest_force_eV_per_A": 0.069}, "notes_on_the_results": {"warnings": ["In the slab of BaSiO₃, the elements' potentials have shifted from the bulk's by amounts that differ by 0.37 eV, and their mean places its edges."]}, "run_times": ["structure search with the learned potential PET-MAD and D3 (270 atoms): 1,255 s on 16 vCPUs (AMD EPYC).", "r²SCAN+rVV10 potentials and edges of a bulk crystal in our DFT code, 2 runs (4 to 20 atoms): 3 to 14 s each on 16 vCPUs (AMD EPYC).", "HSE06 band edges of a bulk crystal in our DFT code, 2 runs (4 to 20 atoms): 4 to 12 s each on 16 vCPUs (AMD EPYC).", "r²SCAN+rVV10 relaxation of a slab in our DFT code, 3 runs (90 to 270 atoms): 66 to 265 s each on 16 vCPUs (Intel Xeon).", "r²SCAN+rVV10 single point of a slab in our DFT code, 3 runs (90 to 270 atoms): 49 to 455 s each on 16 vCPUs (Intel Xeon)."]}